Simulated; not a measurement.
{"film": "amorphous In₂O₃", "defect": "one F in place of an O", "series": "F atoms in place of O in amorphous In₂O₃, from site to site", "method": "Plane-wave PAW DFT in our DFT code, at the one k-point (¼, ¼, ¼) and at the film's own fixed lattice. r²SCAN found the structures, with the middle of a smooth cutoff at 330 eV in the searches and then at 540 eV. HSE06, DD-PBE0 and HISS are single points at those structures, at 510 eV. DD-PBE0 has 1/ε∞ = 0.243 of exact exchange, by the film's calculated ε∞, and HISS is a double range-separated hybrid. An even number of electrons was relaxed without spin, and then tested for a lower magnetic state in r²SCAN, but not in the hybrids. \"HSE06, relaxed\" is no single point, but has each structure converged again in HSE06. At each charge DFT relaxed starting structures about the site. Where a first round of those gave a form of the wanted sort, with an even number of electrons, a learned potential proposed more. The lowest form of that sort was taken, which needn't be the lowest in the cell. Where hops were searched, it then settled, step by step, into any lower minimum that it reaches with its charge kept, either over less than 0.2 eV or, if that minimum is no hop away, by a way no higher than its lowest hop. The film wasn't annealed about it. At +1 it's the ion F⁻ at the chosen O's site, or within 2.5 Å of it. At −1, r²SCAN searched for a form that traps two further electrons on metals, of which one lies within 4.2 Å of that site or of the ion. Where there is none, or the level (+1/−1) lies over the conduction edge, it's a shallow donor as far as this search shows, and any such trap is at most metastable. Its starts had the ion at or beside its site, so that form and level are for an ion that has had no time to diffuse away. Parting into a neutral vacancy and a distant ion is often lower, and is estimated apart, where both were calculated. That adds the vacancy's formation energy to that of the added ion that is its cell's lowest in r²SCAN, with no interaction or barrier. Charge 0 wasn't searched, since all three traps of one electron that we tested gave it to the band in a larger cell. A hop moves the defect by over 1.5 Å, or changes which anions are bonded to each other. It keeps its charge all the way, and in r²SCAN has a barrier back of at least 0.15 eV. Ways on which the charge leaves for a band weren't aimed at, and don't count. A move of under 2.5 Å counts only if the ion both loses a metal and gains one. Changing places with an O was hardly searched. A hop may only cross the void that it's in, and leaving that can take several times as much, so the lowest doesn't show how mobile it is. Its hops were aimed at places between the film's atoms. Most leave its own site vacant, though an O may move in. Those by way of a second vacancy, which may be far lower, weren't searched. A hop's barrier is r²SCAN's highest saddle over the start, with no zero-point energy or correction for images. Where it has several, those within 0.1 eV of that one were tested too, and some lower ones, as where its prefactor is large. Its rate adds the waiting time over any of them that lengthens the wait by a quarter or more in some method. An untested one may still be the slowest. A rate is along that one way, and counts no time in any minimum but the start. A hop's end may fall further. A single hop may be undone, so these aren't the activation energies of diffusion. Climbing-image nudged elastic bands (NEBs) ran towards the likeliest neighbouring minima. A saddle was sought at each hump, and any that converged was relaxed down both sides, until saddles, or NEBs with no hump, joined the two ends, or a few rounds had run. The lowest hops found are given, with each sort of end in turn. Rates are from harmonic transition-state theory with quantum modes and no thermal expansion, times Skodje and Truhlar's tunnelling factor for a parabolic barrier. A prefactor is one saddle's rate divided by exp(−barrier/kT), so it includes the zero-point energy, which the barrier leaves out. Every method's rate has r²SCAN's prefactor, in which any other mode within 15 cm⁻¹ of zero counts as 15. The modes are the whole cell's, at the lower cutoff. Structures and charges are r²SCAN's. A way that was still unjoined after a few rounds of NEBs was dropped, unless those put it under every joined hop, in which case more were run. In, Ga and Zn count as bonded to O, F or N within 2.65, 2.35 and 2.5 Å, and to Cl within 0.35 more. Two anions are bonded within 2.1 Å, or 2.3 with Cl. A metal's count of O leaves out an added O₂. Its bond to O is broken or made if it passes that length by 0.15 Å on both sides.", "film's_making": "The film is modelled by 7 cubic, periodic and stoichiometric cells of 180 atoms, with no surface and no hydrogen of their own. A learned potential cooled each from a melt, at 30 K/ps from 1,900 to 700 K, at no pressure. Most compositions were cooled more slowly, but those like this one then tend to crystallise. 5 more of this film's cells were dropped for beginning to crystallise. r²SCAN relaxed the cells to zero pressure, though a cube keeps a shear stress of about 1 GPa, and aged them: it put a vacancy (neutral, and +2) or a proton at each O, or a hydride beside each metal atom, relaxed, undid that and relaxed again, and kept any form that was over 0.04 eV lower with no O–O or metal–metal bond. A wider search can still find lower ones. A sputtered or ALD film isn't made so, and its structure may differ.", "known_errors": "At 14 sites of seven such defects in two compositions, r²SCAN's search was repeated with about twice the starts and paths. Two, of F and Cl in an O's place, found lower starts and hadn't ended. Of the others' 14 lowest barriers, eight stayed within 0.05 eV, and six fell, by 3 to 23%, so a lower hop is often missed. Converged again in cells four times as large, in r²SCAN at the lower cutoff, 13 barriers moved by 0.06 eV (root mean square; 4% of their mean), and one of them by about 20%. Another, which moves 26 atoms, didn't converge there. At the same structures, 94 r²SCAN barriers, none of them O₂'s, differed in VASP by 0.05 eV (root mean square; 4% of their mean), and the oxide ion's by 9%. Against the RPA at the same structures, 131 barriers of F, Cl, N₂ and the oxide ion differed by 8% in r²SCAN, 4% in HSE06, 5% in DD-PBE0 and 14% in HISS (root mean squares, over their mean of 1.3 eV). These defects' prefactors weren't tested, and nor was the harmonic approximation.", "lab_check": "We know of no measured barrier or rate that is surely this defect's, so these values are unchecked.", "cell": {"atoms": "In72 O108", "side_Å": 13.59, "film's_density_g/cm³": 6.77}, "site": "cell 7, site 129 (In4), an O that was chosen at random, apart from its cell's others", "charges": [{"charge": "+1", "start": {"it_is": "a fluoride ion", "its_anions": [{"atom": "F", "its_metals_(and_how_many_O_each_has)": "In at 2.17 Å (5 O), In at 2.23 Å (5 O), In at 2.37 Å (5 O), In at 2.64 Å (5 O)", "Bader_charge_e": -0.81}]}, "search": "18 relaxations at neighbouring places, 22 NEBs and 34 saddles, some of which may be the same", "hops": [{"hop": "F moves to another place", "its_move_Å": 3.56, "its_metals": {"kept": "In", "lost": "In3", "gained": "In2"}, "from_its_site_at_the_start_and_the_end_Å": [0.2, 3.4], "an_O_ends_within_1_Å_of_where_it_was": false, "saddles_on_the_way": 1, "film's_change": {"furthest_move": "F by 3.56 Å", "move_over_0.5_Å": "1 F and 4 O", "bonds_broken": "3 In–O", "bonds_made": "3 In–O"}, "saddle": {"its_unstable_mode_moves_most": "F", "its_anions": [{"atom": "F", "its_metals_(and_how_many_O_each_has)": "In at 2.08 Å (5 O), In at 2.13 Å (4 O)", "Bader_charge_e": -0.8}], "atoms_within_3.5_Å_of_the_moving_F_xyz": "F 0.00 0.00 0.00; In 1.93 -0.29 0.71; In -0.64 1.60 -1.25; O -2.15 0.90 0.06; O 1.90 -0.97 -1.37; O 0.82 0.17 2.50; In -1.16 1.14 2.11; O -1.73 -1.08 2.04; In 0.20 -1.48 -2.52; O 0.97 -2.50 1.25; In -2.80 -1.17 0.15; O -0.94 0.38 -2.90; O 1.17 2.42 -1.53", "imaginary_wavenumber_cm⁻¹": 97}, "end": {"it_is": "a fluoride ion", "its_anions": [{"atom": "F", "its_metals_(and_how_many_O_each_has)": "In at 2.13 Å (5 O), In at 2.15 Å (5 O), In at 2.59 Å (4 O)", "Bader_charge_e": -0.8}]}, "end_over_the_start_eV": {"r²SCAN": 1.73, "HSE06": 1.85, "DD-PBE0": 1.84, "HISS": 2.11, "HSE06, relaxed": 1.82}, "barrier_eV": {"r²SCAN": 2.11, "HSE06": 2.28, "DD-PBE0": 2.27, "HISS": 2.61, "HSE06, relaxed": 2.24}, "barrier's_range_across_methods": {"eV": 0.5, "percent_of_their_mean": 22}, "zero-point_change_eV": -0.04, "rates": {"100 °C": {"prefactor_THz": 61.0, "log10_of_the_rate_per_second": {"r²SCAN": -14.8, "HSE06": -17.0, "DD-PBE0": -16.9, "HISS": -21.5, "HSE06, relaxed": -16.5}, "range_in_decades": 6.7}, "250 °C": {"prefactor_THz": 53.0, "log10_of_the_rate_per_second": {"r²SCAN": -6.6, "HSE06": -8.2, "DD-PBE0": -8.1, "HISS": -11.4, "HSE06, relaxed": -7.9}, "range_in_decades": 4.8}, "400 °C": {"prefactor_THz": 50.0, "log10_of_the_rate_per_second": {"r²SCAN": -2.1, "HSE06": -3.3, "DD-PBE0": -3.3, "HISS": -5.8, "HSE06, relaxed": -3.1}, "range_in_decades": 3.7}}}], "barriers_of_the_other_hops_that_were_found,_in_r²SCAN_at_the_lower_cutoff_eV": [2.17, 2.21, 2.4, 2.51, 2.85], "notes": ["r²SCAN's search also met a minimum 0.10 eV under the start, with the defect 2.8 Å away and 2 of the atoms moved by over 0.5 Å."]}], "note_on_the_runs": "A run of rough relaxations has up to four, with the time of all and the steps of the longest.", "run_times": ["rough r²SCAN relaxations of a search, in our DFT code, 5 runs (180 atoms): 734 to 2,806 s each on 4 vCPUs (AMD EPYC, Intel Xeon).", "rough r²SCAN bands, with their saddles and descents, in our DFT code, 22 runs (180 atoms): 287 to 7,251 s each on 4 vCPUs (AMD EPYC, Intel Xeon).", "r²SCAN saddle search and single point, in our DFT code (180 atoms): 212 s on 8 vCPUs (AMD EPYC).", "single points in HSE06, DD-PBE0, HISS, with the search for lower states, in our DFT code, 2 runs (180 atoms): 1,030 to 2,234 s each on 16 vCPUs (AMD EPYC, Intel Xeon).", "HSE06 saddle search and single point, in our DFT code (180 atoms): 1,336 s on 16 vCPUs (AMD EPYC).", "r²SCAN relaxation and single point, in our DFT code (180 atoms): 220 s on 8 vCPUs (AMD EPYC).", "HSE06 relaxation and single point, in our DFT code (180 atoms): 504 s on 16 vCPUs (AMD EPYC).", "the whole cell's rough r²SCAN force constants, by finite differences, in our DFT code, 2 runs (180 atoms): 236 to 248 s each on one H100."]}